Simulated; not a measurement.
{"formula": "Cs2CeP2S7", "space_group": "C2", "property": "refractive index and optical absorption", "method": {"name": "r²SCAN+rVV10 by independent particles, moved to HSE06's gap, without excitons, local fields, phonons or spin–orbit coupling", "program": "dft", "known_error": "We have no test on magnets, and in our tests on 54 other crystals with direct gaps over 1.2 eV, it missed the refractive index measured below the gap by 3% on average."}, "notes": ["Spin–orbit coupling, which is left out, splits a partly filled f shell, and may change the gap and this spectrum markedly.", "The onsets share the error of HSE06's gap. We have no test on such magnets, and in our tests on 44 magnetic insulators of 3d metals HSE06 missed the measured gap by 0.7 eV on average.", "Coordinates of k are in the reciprocal axes of the conventional cell.", "The remaining notes are on the crystal's structure and ground state.", "r²SCAN leaves the 4f electron of trivalent Ce at the Fermi level, which can make an insulator a metal. A partly filled 4f shell has several states in r²SCAN, and a calculation can end in one that is up to 0.1 eV per atom above the lowest.", "r²SCAN+rVV10 can choose the wrong magnetic order, or give one to a crystal that really has none."], "caution": "Some of these results are doubtful; see the notes after them.", "values": {"refractive_index_at_long_wavelengths": 1.94, "electronic_permittivity": 3.78, "refractive_index_at_589_nm": 1.99, "refractive_index_at_589_nm_by_polarisation": {"at 28° from c": 1.93, "along b": 2.0, "at 17° from a": 2.03}, "birefringence_at_long_wavelengths": 0.089, "birefringence_at_589_nm": 0.098, "abbe_number": 32, "onset_of_direct_absorption_at_1_per_μm_eV": 4.51, "onset_above_band_gap_eV": 1.19, "onset_of_direct_absorption_at_10_per_μm_eV": 5.48, "direct_absorption_at_589_nm_per_μm": 0, "efficiency_of_an_ideal_solar_cell_0.5_μm_thick_by_direct_absorption_percent": 0.5}, "structure": {"cell": {"a": 22.886, "b": 6.891, "c": 9.151, "beta": 101.02}, "sites": [["Cs", "4c", 0.0252, -0.0027, 0.2498], ["Cs", "4c", 0.1979, 1, 0.8659], ["Ce", "4c", 0.1567, 0.515, 0.4513], ["P", "4c", 0.0303, 0.4969, 0.6102], ["P", "4c", 0.2028, 0.9749, 0.2831], ["S", "4c", 0.023, 0.4968, 0.2393], ["S", "4c", 0.0803, 0.7407, 0.6051], ["S", "4c", 0.0818, 0.2585, 0.6006], ["S", "4c", 0.1576, 0.224, 0.2141], ["S", "4c", 0.1574, 0.7423, 0.1785], ["S", "4c", 0.214, 0.4925, 0.7636], ["S", "4c", 0.2123, 0.9237, 0.508]], "relaxed_in": "r²SCAN+rVV10", "starting_structure": "a guess, made by putting other elements into another crystal's structure, and relaxing or resizing it with learned potentials"}, "ground_state": {"method": "r²SCAN+rVV10", "program": "dft", "energy_above_hull_meV_per_atom": 3, "magnetic_order": "ferromagnetic", "kind_of_order_is_decided_in_this_method": false}, "notes_on_the_results": {"notes": ["Every transition is moved up by 2.39 eV, which makes the least direct gap 3.34 eV, as in HSE06. That is also its band gap, to within 0.02 eV.", "The transition across r²SCAN+rVV10's least direct gap, at the zone-boundary point k = (1, 0, −0.5), is forbidden or nearly so: its Kane energy 2|p|²/m is under 0.01 eV. The first transition at that point whose mean Kane energy is 1 eV or more lies 2.15 eV higher.", "Direct absorption that is under 1 per μm, but can still matter in a thick piece, begins at the least direct gap of 3.34 eV.", "Some polarisation reaches 1 per μm at 3.37 eV, but from 3.53 to 3.90 eV none does, and only at 4.70 eV do they all. The first polarisation lies along b and the last perpendicular to the ab plane, 90° apart. In between, the strongest absorption falls back to 0.00 per μm, at 3.72 eV.", "The shift exceeds the gap that it corrects, so the strength of the absorption near the edge is uncertain. Where that absorption is strong, the index is uncertain too, even at long wavelengths. In a magnet one shift for all transitions is crude, and those within an ion's own shell, which colour many such crystals, are missing. r²SCAN+rVV10 misplaces the f levels of Ce, so the transitions from or to them are unreliable.", "A weaker band lies below the main absorption, and the onset at 1 per μm may be either's.", "The remaining notes are on the crystal's structure and ground state.", "The magnetic order is undecided, since the lowest states are too close to rank with confidence.", "Beside the open 4f shell of trivalent Ce, the gap in r²SCAN+rVV10 usually opens at the 4f levels, and one of this size was typically a third of HSE06's in our tests."]}, "run_times": {"this_property": ["HSE06 single point with band energies (24 atoms, 15 k-points, bands at 6 k-points, spin-polarised): 24 min on 32 vCPUs (Intel Xeon).", "r²SCAN+rVV10 single point with independent-particle optics, with its SCF unconverged (24 atoms, 72 k-points, 148 empty bands, spin-polarised): 20 min on 16 vCPUs (Intel Xeon).", "r²SCAN+rVV10 single point with independent-particle optics (24 atoms, 72 k-points, 148 empty bands, k·p interpolation between the k-points, spin-polarised): 41 min on 32 vCPUs (Intel Xeon).", "r²SCAN+rVV10 single point with independent-particle optics (24 atoms, 72 k-points, 1 k-point for the optics, 62 empty bands, spin-polarised): 24 min on 16 vCPUs (Intel Xeon).", "Together these used 47 vCPU-hours."]}}